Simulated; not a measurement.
{"formula": "TeAt", "space_group": "C2/m", "property": "Bader charges", "method": {"name": "r²SCAN+rVV10, with Bader's analysis of the density", "program": "our DFT code", "known_error": "In our tests on over 100 crystals, our DFT code's and VASP's mean charges of an element differed by 0.01 e in the median, and by about 0.3 e at most, in perchlorates, where our DFT code's match a calculation with all the electrons."}, "notes": ["Sites are numbered by element in the order of the structure's list, and are given only where an element's atoms differ by 0.05 e or more.", "A Bader charge is not an oxidation state: in a salt it's usually smaller, and in an alloy it also counts how the atoms share the space.", "Our own script averages the atoms' charges, and gives any maximum of the density on a bond between two like atoms of a non-metal or metalloid to those atoms.", "The values leave out spin–orbit coupling.", "The remaining notes are on the crystal's structure and ground state.", "Nearly all the compounds of At from which the hull is built are copies of like elements' compounds, so a missing competing phase is likelier than usual.", "Spin–orbit coupling, left out unless a result names it, is strong in At. In our r²SCAN tests it raised four astatides' formation energies by 0.2 eV per At atom, lowered KAtF₄'s by as much, and narrowed the astatides' gaps by up to 0.9 eV.", "The ground state's two gaps alone don't show whether spin–orbit coupling has inverted the bands.", "Without spin–orbit coupling, a narrow gap in r²SCAN+rVV10 of a compound of Sb, Te, Hg or Tl can be too wide as well as too narrow.", "With spin–orbit coupling a gap in r²SCAN+rVV10 is usually too narrow, unless the bands are inverted, so it needn't be nearer the real one than the gap without."], "structure": {"cell": {"a": 15.919, "b": 4.245, "c": 12.379, "beta": 129.22}, "sites": [["Te", "4i", 0.0788, 0, 0.3348], ["Te", "4i", 0.3041, 0, 0.6836], ["At", "4i", 0.1124, 0, 0.9538], ["At", "4i", 0.3443, 0, 0.3105]], "relaxed_in": "r²SCAN+rVV10", "starting_structure": "a guess, made by putting other elements into another crystal's structure, with its cell estimated from like compounds, by learned potentials and a fit to DFT's volumes"}, "values": {"mean_charges_e": {"Te": 0.15, "At": -0.15}, "charges_of_unlike_sites_e": {"Te1": 0.11, "Te2": 0.18, "At1": -0.07, "At2": -0.22}, "mean_basin_volumes_Å3": {"Te": 34.1, "At": 46.9}}, "ground_state": {"method": "r²SCAN+rVV10", "program": "our DFT code", "energy_above_hull_meV_per_atom": 0, "magnetic_order": "none"}, "run_times": {"this_property": ["Our DFT code, r²SCAN+rVV10 single point with Bader charges (8 atoms, 120 k-points): 54 s on 4 vCPUs (Intel Xeon)."]}}